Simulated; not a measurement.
{"material": "Fm-3m BaF₂(110) on P4₂/mnm TiO₂(110)", "family": "junctions of semiconductors and insulators", "design": {"substrate": "TiO2", "film": "BaF2", "fit": 1}, "method": "One abrupt interface between two stoichiometric slabs in vacuum, at 0 K, with the film strained to the substrate. Each crystal was relaxed beforehand in r²SCAN+rVV10 in VASP. The learned potential PET-MAD ranked its faces and endings, and with D3 chose the arrangement, and but for a ferromagnet set the film's thinning and inner displacements and each slab's far face, which DFT holds as they are. r²SCAN+rVV10 in our DFT code (PAW, 480 eV, dipole correction) relaxed up to 6 Å on each side of the interface, and the same atoms of each slab alone, for up to three pairs of endings. The values are those of the pair with the highest work of separation less what its two cuts cost in the potential. Band edges are those of the unstrained bulk crystals in HSE06, plus any spin–orbit shift from r²SCAN in VASP, lined up by the atoms' potentials in each slab's middle, and followed to the interface along any field there.", "check_against_measurements": {"summary": "The valence offsets were compared with published measurements on 103 pairs, whatever face was measured, and the conduction offsets on 40, many of them derived from measured gaps. They were 0.91 and 0.93 eV off (root mean square). Half of the valence offsets were within 0.38 eV, but 19 missed by over 1 eV, and the worst by 3.9 eV. Sorted afterwards, those with a face that is said to be made neutral by a partly filled plane, or with a warning of a field, did no better than predicting no change, and those with a gap of over 6 eV were about 1.2 eV off. The work and the dipole are unchecked. About a fifth of the library was added after this comparison: most of its magnets, ordered alloys and semimetals, every crystal of over 24 atoms, and those with Pr, Nd or a noble gas.", "properties": {"valence offset": {"bar": "missed, with a mean error in a change of 0.92 eV, against a bar of 0.35 and 1.76 for predicting no change", "least_change_taken_as_resolved": "0.95 eV"}, "conduction offset": {"bar": "missed, with a mean error in a change of 0.70 eV, against a bar of 0.35 and 1.42 for predicting no change", "least_change_taken_as_resolved": "0.95 eV"}}}, "known_limit": "Our DFT code often warns that a k-mesh, which is shifted off Γ, lacks the crystal's symmetry. For 107 bulk crystals with that warning, the HSE06 gaps were within 0.1 eV of VASP's. Its effect on the slabs is untested.", "warnings": ["Nothing tests whether the two crystals would react, or whether this interface could be grown. Other faces, endings or oxygen contents can give very different values."], "caution": "Some of these results are doubtful; see the notes after them.", "substrate": {"formula": "TiO2", "space_group": "P4_2/mnm", "lattice_lengths_A": [4.587, 4.587, 2.957], "face": "(110)", "cells_in_the_ending": 1, "outer_planes_before_relaxing": "O, Ti₂O₂ at 1.3 Å, O at 2.5 Å", "hse06_gap_eV": 3.37, "spin_orbit_coupling_included": false, "bare_ionisation_energy_eV": 8.07, "bare_electron_affinity_eV": 4.69}, "film": {"formula": "BaF2", "space_group": "Fm-3m", "lattice_lengths_A": [6.155, 6.155, 6.155], "face": "(110)", "cells_in_the_ending": 1, "outer_planes_before_relaxing": "BaF₂, BaF₂ at 2.2 Å", "hse06_gap_eV": 8.84, "spin_orbit_coupling_included": true, "bare_ionisation_energy_eV": 8.13, "bare_electron_affinity_eV": -0.71}, "fit": "3 cells of BaF₂(110) on 4 of TiO₂(110), with [001] along [001], in 76.7 Å² and 225 atoms; the film is strained by −0.6% and −3.9% in the plane and +2.2% along its normal", "values": {"valence_offset_eV": -1.65, "conduction_offset_eV": 3.81, "work_of_separation_J_per_m2": 0.55, "shortest_distance_across_A": 1.87, "interface_dipole_eV": -1.58, "alignment": "straddling (type I), with the lower conduction edge in TiO₂ and the higher valence edge in TiO₂"}, "standard_errors": {}, "definitions": {"valence_offset_eV": "The film's valence edge less the substrate's.", "conduction_offset_eV": "The film's conduction edge less the substrate's.", "work_of_separation_J_per_m2": "The energy to part the interface into two relaxed slabs, with the film still strained.", "shortest_distance_across_A": "The shortest distance between an atom of the substrate and one of the film.", "interface_dipole_eV": "How far joining raises the film's levels against the substrate's, from where a common vacuum level puts them."}, "search": ["the learned potential PET-MAD, with D3's dispersion, relaxed 32 placings, and has a work of separation of 0.62 J/m² for this one", "TiO₂ ends, before relaxing and in one cell of its face, in O, Ti₂O₂ at 1.3 Å, O at 2.5 Å", "BaF₂ ends, before relaxing and in one cell of its face, in BaF₂, BaF₂ at 2.2 Å"], "other_endings": [], "bonding": "shortest distance across 1.87 Å (F–Ti, the film's atom first); contacts within 1.17 times their covalent radii and 0.7 Å of both atoms' shortest: F–Ti 1.3 per nm² at 1.87 Å, Ba–O 5.2 per nm² at 2.78–3.09 Å, Ba–Ti 1.3 per nm² at 4.19 Å", "structure": {"cell_A": [[5.915, 0.0, 0.0], [0.0, 12.975, 0.0], [0.0, 0.0, 53.76]], "symbols": "O Ti Ti O O O O Ti Ti O O O O Ti Ti O O O O Ti Ti O O O O Ti Ti O O O O Ti Ti O O O O Ti Ti O O O O Ti Ti O O O O Ti Ti O O O O Ti Ti O O O O Ti Ti O O O O Ti Ti O O O O Ti Ti O O O O Ti Ti O O O O Ti Ti O O O O Ti Ti O O O O Ti Ti O O O O Ti Ti O O O O Ti Ti O O O O Ti Ti O O O O Ti Ti O O O O Ti Ti O O O O Ti Ti O O O O Ti Ti O O O Ba F F Ba F F Ba F F Ba F F Ba F F Ba F F Ba F F Ba F F Ba F F Ba F F Ba F F Ba F F Ba F F Ba F F Ba F F Ba F F Ba F F Ba F F Ba F F Ba F F Ba F F Ba F F Ba F F Ba F F Ba F F Ba F F Ba F F", "substrate_atoms": 144, "positions_from_the_learned_potential_A": [[0.01, 12.97, 7.4], [0.0, 3.24, 8.86], [1.5, 0.0, 8.46], [1.48, 2.03, 8.53], [1.48, 4.46, 8.54], [0.0, 0.0, 9.94], [0.0, 3.24, 10.65], [0.01, 12.97, 11.79], [1.48, 3.24, 12.01], [1.48, 5.19, 11.9], [1.48, 1.3, 11.9], [0.0, 3.24, 13.19], [0.0, 0.0, 13.89], [0.0, 3.24, 15.16], [1.48, 0.0, 15.16], [1.48, 1.97, 15.16], [1.48, 4.51, 15.16], [0.0, 0.0, 16.43], [0.0, 3.24, 17.14], [0.0, 0.0, 18.41], [1.48, 3.24, 18.41], [1.48, 5.22, 18.41], [1.48, 1.27, 18.41], [0.0, 3.24, 19.68], [0.0, 0.0, 20.38], [5.91, 3.26, 21.72], [1.59, 0.05, 21.69], [1.47, 1.98, 21.67], [1.48, 4.56, 21.65], [5.91, 12.97, 22.89], [0.0, 3.3, 23.61], [5.89, 12.97, 24.66], [1.45, 3.23, 25.09], [1.48, 5.26, 25.05], [1.44, 1.24, 24.98], [5.87, 3.2, 26.14], [0.01, 6.48, 7.4], [0.0, 9.73, 8.86], [1.5, 6.49, 8.46], [1.48, 8.51, 8.53], [1.48, 10.95, 8.54], [0.0, 6.49, 9.94], [0.0, 9.73, 10.65], [0.01, 6.49, 11.79], [1.48, 9.73, 12.01], [1.48, 11.67, 11.9], [1.48, 7.79, 11.9], [0.0, 9.73, 13.19], [0.0, 6.49, 13.89], [0.0, 9.73, 15.16], [1.48, 6.49, 15.16], [1.48, 8.46, 15.16], [1.48, 11.0, 15.16], [0.0, 6.49, 16.43], [0.0, 9.73, 17.14], [0.0, 6.49, 18.41], [1.48, 9.73, 18.41], [1.48, 11.71, 18.41], [1.48, 7.76, 18.41], [0.0, 9.73, 19.68], [0.0, 6.49, 20.38], [0.01, 9.76, 21.73], [1.48, 6.52, 21.54], [1.48, 8.42, 21.65], [1.48, 11.0, 21.67], [5.91, 6.49, 22.93], [5.91, 9.67, 23.62], [0.01, 6.46, 24.72], [1.47, 9.74, 25.1], [1.45, 11.73, 24.98], [1.48, 7.69, 25.1], [5.88, 9.79, 26.14], [2.97, 12.97, 7.4], [2.96, 3.24, 8.86], [4.45, 0.0, 8.46], [4.44, 2.03, 8.53], [4.44, 4.46, 8.54], [2.96, 0.0, 9.94], [2.96, 3.24, 10.65], [2.97, 12.97, 11.79], [4.44, 3.24, 12.01], [4.44, 5.19, 11.9], [4.44, 1.3, 11.9], [2.96, 3.24, 13.19], [2.96, 0.0, 13.89], [2.96, 3.24, 15.16], [4.44, 0.0, 15.16], [4.44, 1.97, 15.16], [4.44, 4.51, 15.16], [2.96, 0.0, 16.43], [2.96, 3.24, 17.14], [2.96, 0.0, 18.41], [4.44, 3.24, 18.41], [4.44, 5.22, 18.41], [4.44, 1.27, 18.41], [2.96, 3.24, 19.68], [2.96, 0.0, 20.38], [2.96, 3.28, 21.73], [4.47, 0.03, 21.52], [4.44, 1.98, 21.66], [4.43, 4.56, 21.66], [2.94, 0.01, 22.95], [2.94, 3.29, 23.61], [2.94, 0.01, 25.03], [4.42, 3.25, 24.96], [4.42, 5.27, 25.09], [4.46, 1.24, 24.96], [2.97, 3.18, 26.13], [2.97, 6.48, 7.4], [2.96, 9.73, 8.86], [4.45, 6.49, 8.46], [4.44, 8.51, 8.53], [4.44, 10.95, 8.54], [2.96, 6.49, 9.94], [2.96, 9.73, 10.65], [2.97, 6.49, 11.79], [4.44, 9.73, 12.01], [4.44, 11.67, 11.9], [4.44, 7.79, 11.9], [2.96, 9.73, 13.19], [2.96, 6.49, 13.89], [2.96, 9.73, 15.16], [4.44, 6.49, 15.16], [4.44, 8.46, 15.16], [4.44, 11.0, 15.16], [2.96, 6.49, 16.43], [2.96, 9.73, 17.14], [2.96, 6.49, 18.41], [4.44, 9.73, 18.41], [4.44, 11.71, 18.41], [4.44, 7.76, 18.41], [2.96, 9.73, 19.68], [2.96, 6.49, 20.38], [2.95, 9.77, 21.74], [4.44, 6.53, 21.55], [4.44, 8.42, 21.65], [4.43, 11.01, 21.67], [2.96, 6.5, 22.92], [2.95, 9.67, 23.62], [2.95, 6.5, 24.7], [4.44, 9.72, 24.98], [4.45, 11.73, 24.99], [4.43, 7.69, 25.12], [2.97, 9.79, 26.14], [4.02, 2.34, 46.29], [5.44, 4.51, 46.36], [2.61, 4.5, 46.36], [1.07, 4.51, 44.23], [2.58, 2.35, 44.17], [5.47, 2.35, 44.17], [4.02, 2.35, 41.93], [5.53, 4.51, 41.96], [2.52, 4.51, 41.96], [1.07, 4.51, 39.71], [2.56, 2.35, 39.71], [5.48, 2.35, 39.71], [4.02, 2.35, 37.49], [5.52, 4.51, 37.49], [2.52, 4.51, 37.49], [1.07, 4.51, 35.26], [2.56, 2.35, 35.26], [5.48, 2.35, 35.26], [4.01, 2.35, 32.99], [5.53, 4.49, 33.05], [2.54, 4.49, 33.05], [1.12, 4.5, 30.76], [2.62, 2.2, 30.64], [5.5, 2.36, 30.8], [4.2, 2.49, 28.48], [5.54, 4.62, 28.69], [2.7, 4.54, 28.78], [4.02, 6.67, 46.29], [5.44, 8.83, 46.36], [2.61, 8.83, 46.36], [1.07, 8.83, 44.23], [2.58, 6.67, 44.17], [5.47, 6.67, 44.17], [4.02, 6.67, 41.93], [5.53, 8.84, 41.96], [2.52, 8.84, 41.96], [1.07, 8.84, 39.71], [2.56, 6.68, 39.71], [5.48, 6.67, 39.71], [4.02, 6.68, 37.49], [5.52, 8.84, 37.49], [2.52, 8.84, 37.49], [1.07, 8.84, 35.26], [2.56, 6.68, 35.26], [5.48, 6.67, 35.26], [4.05, 6.67, 33.05], [5.52, 8.86, 33.07], [2.55, 8.86, 33.07], [1.11, 8.85, 30.81], [2.6, 6.67, 30.88], [5.52, 6.66, 30.88], [4.05, 6.69, 28.71], [5.51, 8.76, 28.79], [2.68, 8.82, 28.85], [4.02, 10.99, 46.29], [5.44, 0.18, 46.36], [2.61, 0.18, 46.36], [1.07, 0.18, 44.23], [2.58, 11.0, 44.17], [5.47, 11.0, 44.17], [4.02, 11.0, 41.93], [5.53, 0.19, 41.96], [2.52, 0.19, 41.96], [1.07, 0.19, 39.71], [2.56, 11.0, 39.71], [5.48, 11.0, 39.71], [4.02, 11.0, 37.49], [5.52, 0.19, 37.49], [2.52, 0.19, 37.49], [1.07, 0.19, 35.26], [2.56, 11.0, 35.26], [5.48, 11.0, 35.26], [4.01, 11.0, 33.0], [5.52, 0.19, 33.03], [2.5, 0.19, 33.03], [0.99, 0.18, 30.8], [2.62, 11.15, 30.65], [5.49, 10.99, 30.81], [4.17, 10.84, 28.46], [5.44, 0.17, 28.65], [2.99, 0.04, 26.91]], "relaxed_positions_A": [[0.01, 12.97, 7.4], [0.0, 3.24, 8.86], [1.5, 0.0, 8.46], [1.48, 2.03, 8.53], [1.48, 4.46, 8.54], [0.0, 0.0, 9.94], [0.0, 3.24, 10.65], [0.01, 12.97, 11.79], [1.48, 3.24, 12.01], [1.48, 5.19, 11.9], [1.48, 1.3, 11.9], [0.0, 3.24, 13.19], [0.0, 0.0, 13.89], [0.0, 3.24, 15.16], [1.48, 0.0, 15.16], [1.48, 1.97, 15.16], [1.48, 4.51, 15.16], [0.0, 0.0, 16.43], [0.0, 3.24, 17.14], [0.0, 0.0, 18.41], [1.48, 3.24, 18.41], [1.48, 5.22, 18.41], [1.48, 1.27, 18.41], [0.0, 3.24, 19.68], [0.0, 0.0, 20.38], [5.9, 3.23, 21.72], [1.45, -0.01, 21.54], [1.47, 1.97, 21.66], [1.48, 4.56, 21.64], [5.91, 12.97, 22.89], [0.01, 3.3, 23.61], [5.92, 12.97, 24.68], [1.46, 3.23, 25.09], [1.48, 5.27, 25.08], [1.45, 1.24, 24.97], [5.88, 3.2, 26.14], [0.01, 6.48, 7.4], [0.0, 9.73, 8.86], [1.5, 6.49, 8.46], [1.48, 8.51, 8.53], [1.48, 10.95, 8.54], [0.0, 6.49, 9.94], [0.0, 9.73, 10.65], [0.01, 6.49, 11.79], [1.48, 9.73, 12.01], [1.48, 11.67, 11.9], [1.48, 7.79, 11.9], [0.0, 9.73, 13.19], [0.0, 6.49, 13.89], [0.0, 9.73, 15.16], [1.48, 6.49, 15.16], [1.48, 8.46, 15.16], [1.48, 11.0, 15.16], [0.0, 6.49, 16.43], [0.0, 9.73, 17.14], [0.0, 6.49, 18.41], [1.48, 9.73, 18.41], [1.48, 11.71, 18.41], [1.48, 7.76, 18.41], [0.0, 9.73, 19.68], [0.0, 6.49, 20.38], [-0.02, 9.74, 21.73], [1.48, 6.49, 21.56], [1.48, 8.42, 21.64], [1.48, 11.01, 21.66], [5.91, 6.49, 22.94], [5.92, 9.68, 23.61], [0.0, 6.49, 24.74], [1.47, 9.75, 25.09], [1.46, 11.74, 24.98], [1.48, 7.7, 25.09], [5.89, 9.79, 26.14], [2.97, 12.97, 7.4], [2.96, 3.24, 8.86], [4.45, 0.0, 8.46], [4.44, 2.03, 8.53], [4.44, 4.46, 8.54], [2.96, 0.0, 9.94], [2.96, 3.24, 10.65], [2.97, 12.97, 11.79], [4.44, 3.24, 12.01], [4.44, 5.19, 11.9], [4.44, 1.3, 11.9], [2.96, 3.24, 13.19], [2.96, 0.0, 13.89], [2.96, 3.24, 15.16], [4.44, 0.0, 15.16], [4.44, 1.97, 15.16], [4.44, 4.51, 15.16], [2.96, 0.0, 16.43], [2.96, 3.24, 17.14], [2.96, 0.0, 18.41], [4.44, 3.24, 18.41], [4.44, 5.22, 18.41], [4.44, 1.27, 18.41], [2.96, 3.24, 19.68], [2.96, 0.0, 20.38], [2.93, 3.25, 21.73], [4.34, 0.0, 21.68], [4.44, 1.97, 21.67], [4.44, 4.56, 21.64], [2.97, -0.0, 22.94], [2.95, 3.3, 23.61], [2.95, 0.01, 25.03], [4.43, 3.25, 24.97], [4.43, 5.28, 25.09], [4.47, 1.24, 24.96], [2.98, 3.18, 26.13], [2.97, 6.48, 7.4], [2.96, 9.73, 8.86], [4.45, 6.49, 8.46], [4.44, 8.51, 8.53], [4.44, 10.95, 8.54], [2.96, 6.49, 9.94], [2.96, 9.73, 10.65], [2.97, 6.49, 11.79], [4.44, 9.73, 12.01], [4.44, 11.67, 11.9], [4.44, 7.79, 11.9], [2.96, 9.73, 13.19], [2.96, 6.49, 13.89], [2.96, 9.73, 15.16], [4.44, 6.49, 15.16], [4.44, 8.46, 15.16], [4.44, 11.0, 15.16], [2.96, 6.49, 16.43], [2.96, 9.73, 17.14], [2.96, 6.49, 18.41], [4.44, 9.73, 18.41], [4.44, 11.71, 18.41], [4.44, 7.76, 18.41], [2.96, 9.73, 19.68], [2.96, 6.49, 20.38], [2.94, 9.72, 21.74], [4.44, 6.48, 21.56], [4.43, 8.42, 21.64], [4.44, 11.0, 21.67], [2.96, 6.49, 22.93], [2.95, 9.68, 23.61], [2.95, 6.48, 24.72], [4.44, 9.73, 24.99], [4.47, 11.74, 24.99], [4.43, 7.7, 25.12], [2.98, 9.8, 26.14], [4.04, 2.34, 46.3], [5.46, 4.5, 46.37], [2.63, 4.5, 46.37], [1.09, 4.5, 44.25], [2.6, 2.34, 44.19], [5.49, 2.34, 44.19], [4.04, 2.34, 41.95], [5.55, 4.5, 41.97], [2.54, 4.5, 41.97], [1.09, 4.51, 39.73], [2.59, 2.34, 39.73], [5.5, 2.34, 39.73], [4.04, 2.34, 37.5], [5.54, 4.51, 37.5], [2.54, 4.5, 37.5], [1.09, 4.51, 35.28], [2.59, 2.34, 35.28], [5.5, 2.34, 35.28], [4.04, 2.34, 33.03], [5.55, 4.48, 33.06], [2.57, 4.48, 33.07], [1.15, 4.49, 30.8], [2.64, 2.19, 30.65], [5.52, 2.36, 30.82], [4.21, 2.48, 28.52], [5.56, 4.59, 28.73], [2.71, 4.54, 28.79], [4.04, 6.66, 46.3], [5.46, 8.82, 46.37], [2.63, 8.82, 46.37], [1.09, 8.83, 44.25], [2.6, 6.66, 44.19], [5.49, 6.66, 44.19], [4.04, 6.67, 41.95], [5.55, 8.83, 41.97], [2.54, 8.83, 41.97], [1.09, 8.83, 39.73], [2.59, 6.67, 39.73], [5.5, 6.67, 39.73], [4.04, 6.67, 37.5], [5.54, 8.83, 37.5], [2.54, 8.83, 37.5], [1.09, 8.83, 35.28], [2.59, 6.67, 35.28], [5.5, 6.67, 35.28], [4.07, 6.66, 33.07], [5.55, 8.86, 33.07], [2.57, 8.85, 33.08], [1.14, 8.84, 30.83], [2.63, 6.66, 30.89], [5.55, 6.66, 30.9], [4.09, 6.67, 28.75], [5.55, 8.75, 28.79], [2.7, 8.8, 28.84], [4.04, 10.99, 46.3], [5.46, 0.17, 46.37], [2.63, 0.17, 46.37], [1.09, 0.18, 44.25], [2.6, 10.99, 44.19], [5.49, 10.99, 44.19], [4.04, 10.99, 41.95], [5.55, 0.18, 41.97], [2.54, 0.18, 41.97], [1.09, 0.18, 39.73], [2.59, 10.99, 39.73], [5.5, 10.99, 39.73], [4.04, 10.99, 37.5], [5.54, 0.18, 37.5], [2.54, 0.18, 37.5], [1.09, 0.18, 35.28], [2.59, 10.99, 35.28], [5.5, 10.99, 35.28], [4.04, 11.0, 33.03], [5.54, 0.18, 33.03], [2.52, 0.18, 33.03], [1.01, 0.18, 30.83], [2.64, 11.15, 30.65], [5.51, 10.98, 30.82], [4.19, 10.83, 28.5], [5.47, 0.16, 28.65], [2.99, 0.03, 26.9]], "largest_force_eV_per_A": 0.075}, "notes_on_the_results": {"warnings": ["The interface has rearranged, moving an atom of F in BaF₂ by 1.8 Å. The work includes that, and another search could end elsewhere."]}, "run_times": ["structure search with the learned potential PET-MAD and D3 (225 atoms): 452 s on 16 vCPUs (AMD EPYC).", "r²SCAN+rVV10 potentials and edges of a bulk crystal in our DFT code, 2 runs (3 to 6 atoms): 4 to 10 s each on 16 vCPUs (AMD EPYC).", "HSE06 band edges of a bulk crystal in our DFT code, 2 runs (3 to 6 atoms): 6 s each on 16 vCPUs (AMD EPYC).", "r²SCAN+rVV10 relaxation of a slab in our DFT code, 3 runs (81 to 225 atoms): 120 to 987 s each on 16 vCPUs (AMD EPYC, Intel Xeon).", "r²SCAN+rVV10 single point of a slab in our DFT code, 3 runs (81 to 225 atoms): 38 to 400 s each on 16 vCPUs (AMD EPYC)."]}